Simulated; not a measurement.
{"property": "nucleation of a metal on a surface: a small cluster, flat against heaped", "metal": "Cu", "atoms": 3, "substrate": "bare InP(110)", "series": ["Cu clusters on bare InP(110), by the number of atoms", "Clusters of 3 atoms on bare InP(110), by the metal", "Clusters of 3 Cu atoms, by the substrate"], "slab": "The slab was cut from the bulk crystal, with 5 atomic layers and a bare, relaxed back. The lowest 2 are held. Its cell has 60 atoms.", "method": "Plane-wave PAW DFT, with a dipole correction, a 2×2 k-mesh shifted off Γ and 0.03 eV of Gaussian smearing, from which the energies are extrapolated to none. r²SCAN+rVV10 (cutoff 450 eV) chose the structures. PBEsol (420 eV) and rev-vdW-DF2 (420 eV) relaxed those again wherever they give a value, with no wider search. All are on r²SCAN+rVV10's lattice. In the DFT code each final energy had a search for lower electronic states with collinear spins, which doesn't try every magnetic order. There is no spin–orbit, zero-point or thermal term, and no vibrations were calculated. The free atom is in each method's lowest state, which needn't be the real atom's.", "search": "The learned potentials PET-MAD-S v1.6.0 and PET-OMat-S v1.0.0 (with D3) and a third one relaxed 434 random, grown and altered starts, some of them as deep as the lone adatom, and any that split or came within 4.3 Å of its periodic image was dropped. r²SCAN+rVV10 at 450 eV on a 1×1 k-mesh shifted off Γ began to relax 33 of their low structures, and went on with 9, of which 3 had the full settings. A potential also chose some of the relaxations' steps, but every structure here ends on DFT's own forces (at most 0.06 eV/Å, or 0.08 in the other relaxed methods).", "definitions": "A cluster is heaped if an atom sits on top of others, or stands over 1.2 Å above one and clearly further from the slab, so an upright one counts. Any other is called flat, and can be tilted, puckered or even three-dimensional. Either may be a saddle. One under which a bond of the slab has parted counts apart, as reacted. Reactions, alloying and defects weren't searched for. But for their difference, the energies are of the lower of flat and heaped, and a positive binding is a gain.", "known_errors": "This method missed our own marks against measurements. In r²SCAN+rVV10, dimers' binding on metals had a median error of 47% (0.09 eV; always guessing the measured median gives 34%), too strong in 6 of 14, with the right sign in 10 of 11 changes over 0.1 eV. Lone atoms' binding, nearly all on metals, had a median error of 26% (0.53 eV; always guessing the measured median gives 15%), too strong in 21 of 26, with the right sign in 48 of 62 changes over 0.1 eV. Whether the flat cluster of six is the lower gave the observed wetting in 50 of 59 pairs, and wrongly said 'wets' in 9 and 'does not wet' in 0, while guessing that metals alone are wetted gets 50. No nitride, silica or passivated face was among these. A search of twice the effort from another seed, on 25 random pairs of this sort, ended over 0.1 eV lower for 8 of 129 structures and as much higher for 1 (by at most 1.2 eV, or 11% of that one's binding against free atoms). It found 6 forms that the first hadn't, and missed 3. With a denser mesh (and a metal one layer thicker) or a wider sheet, the binding per atom of 12 clusters of four against free atoms moved by at most 0.09 eV (2%). Heaped less flat moved by at most 0.11 eV (10% of its mean size), but for one case whose new search missed the lowest heap, by 2.0 eV.", "doubts": ["Some of these results are doubtful; see the notes after them."], "note": "Its flat form's atoms differ in height by 2.2 Å, so that form isn't a level layer.", "energies_eV": {"heaped less flat, for the whole cluster (positive if flat is lower)": {"r²SCAN+rVV10": 0.23, "PBEsol": 0.21}, "binding per atom, against lone adatoms": {"r²SCAN+rVV10": 0.41, "PBEsol": 0.37, "rev-vdW-DF2": 0.47}, "binding of the last atom, against a lone adatom": {"r²SCAN+rVV10": 0.34, "PBEsol": 0.33, "rev-vdW-DF2": 0.36}, "energy per atom over the bulk metal": {"r²SCAN+rVV10": 0.97, "PBEsol": 0.9, "rev-vdW-DF2": 0.83}, "binding per atom, against free atoms": {"r²SCAN+rVV10": 3.16, "PBEsol": 3.17, "rev-vdW-DF2": 2.77}}, "agreement_on_the_sign": {"heaped less flat, for the whole cluster (positive if flat is lower)": "all 2 methods agree", "binding per atom, against lone adatoms": "all 3 methods agree"}, "changes_of_form": ["In rev-vdW-DF2 the heaped cluster reacted with the surface."], "reacted_over_the_lowest_intact_in_r²SCAN+rVV10_eV": -0.57, "structures_in_r²SCAN+rVV10": {"surface_cell_ang": [[12.49, 0.0], [0.0, 11.77]], "flat": {"shape": "planar", "raised_atoms": 0, "distances_between_neighbours_ang": [2.36, 2.71], "each_atom's_nearest_in_the_slab_ang": ["P 2.26, P 2.29", "P 2.23", "P 2.19"], "heights_over_the_clean_slab's_highest_atom_but_H_ang": [-1.43, 0.43, 0.76], "largest_move_of_a_slab_atom_but_H_ang": 1.03, "bader_charge_e": 0.37, "atoms'_Hirshfeld_moments_muB": [0.0, 0.0, 0.0], "moment_of_the_cell_muB": 1.0, "highest_filled_and_lowest_empty_level_on_the_mesh_from_the_vacuum_eV": [-4.48, -3.74], "binding_within_the_cluster_lifted_off_and_frozen_eV": 3.14, "binding_of_that_frozen_cluster_to_the_slab_eV": 6.35, "distance_to_its_periodic_image_ang": 10.1, "atoms_from_its_middle_ang": ["Cu 1.15 1.36 -1.35", "Cu 0.58 -0.53 0.51", "Cu -1.73 -0.84 0.84"], "nearest_slab_atoms_ang": ["P -2.76 -2.59 0.03", "P 1.44 -2.51 -0.02", "P 1.44 3.11 0.05", "P -0.60 0.27 -2.34", "In -0.94 1.57 0.21", "In 3.70 2.11 -0.50", "P 3.57 0.24 -2.24", "In 1.45 -1.29 -2.33", "In -2.68 -1.26 -2.19", "In 1.46 4.57 -2.08"]}, "heaped": {"shape": "planar", "raised_atoms": 1, "distances_between_neighbours_ang": [2.34, 3.22], "each_atom's_nearest_in_the_slab_ang": ["P 2.21", "P 2.27, P 2.33", "P 2.24, In 2.55, In 2.55"], "heights_over_the_clean_slab's_highest_atom_but_H_ang": [0.67, -2.0, 1.06], "largest_move_of_a_slab_atom_but_H_ang": 1.05, "bader_charge_e": 0.28, "atoms'_Hirshfeld_moments_muB": [0.1, 0.0, 0.2], "moment_of_the_cell_muB": 1.0, "highest_filled_and_lowest_empty_level_on_the_mesh_from_the_vacuum_eV": [-4.57, -4.04], "binding_within_the_cluster_lifted_off_and_frozen_eV": 2.66, "binding_of_that_frozen_cluster_to_the_slab_eV": 6.6, "distance_to_its_periodic_image_ang": 9.3, "atoms_from_its_middle_ang": ["Cu 0.32 -1.66 0.76", "Cu 0.22 1.17 -1.91", "Cu -0.54 0.49 1.15"], "nearest_slab_atoms_ang": ["P -0.44 -3.59 0.01", "P -0.41 2.35 -0.08", "P 1.55 -0.72 -2.24", "In -2.65 0.90 -0.21", "In 1.83 0.45 0.20", "P -0.50 2.21 -4.25", "In -0.56 3.80 -2.17", "In 1.66 0.74 -4.33", "In -0.52 -2.22 -2.22"]}, "reacted": {"shape": "planar", "distances_between_neighbours_ang": [2.42, 2.42, 2.49], "each_atom's_nearest_in_the_slab_ang": ["P 2.26, P 2.27", "P 2.26, P 2.27", "P 2.21, P 2.21"], "heights_over_the_clean_slab's_highest_atom_but_H_ang": [-1.09, -1.08, 0.36], "slab_bonds_parted": {"In–P": 2}, "largest_move_of_a_slab_atom_but_H_ang": 2.89, "bader_charge_e": 0.55, "atoms'_Hirshfeld_moments_muB": [0.0, 0.0, 0.0], "moment_of_the_cell_muB": -1.0, "highest_filled_and_lowest_empty_level_on_the_mesh_from_the_vacuum_eV": [-3.62, -3.48], "distance_to_its_periodic_image_ang": 10.0, "atoms_from_its_middle_ang": ["Cu 1.24 -0.50 -0.48", "Cu -1.25 -0.50 -0.48", "Cu 0.00 1.00 0.96"], "nearest_slab_atoms_ang": ["P 2.18 1.22 0.66", "P -2.17 1.22 0.66", "P 0.00 -1.88 -1.79", "In 0.00 -2.46 1.45", "In -4.24 -0.03 -0.03", "In 4.25 -0.02 -0.03", "In 2.10 -3.42 -1.66", "In -2.10 -3.43 -1.67", "In 2.09 2.48 -1.59", "In -2.09 2.48 -1.59"]}}, "lone_adatom": {"binding_against_the_free_atom_eV": {"r²SCAN+rVV10": 2.75, "PBEsol": 2.81, "rev-vdW-DF2": 2.3}, "in_r²SCAN+rVV10": {"each_atom's_nearest_in_the_slab_ang": ["P 2.31, P 2.37, P 2.51"], "heights_over_the_clean_slab's_highest_atom_but_H_ang": [-2.14], "largest_move_of_a_slab_atom_but_H_ang": 0.83, "bader_charge_e": 0.19, "atoms'_Hirshfeld_moments_muB": [0.0], "moment_of_the_cell_muB": 1.0, "highest_filled_and_lowest_empty_level_on_the_mesh_from_the_vacuum_eV": [-4.79, -3.99]}}, "free_atom's_unpaired_electrons": {"r²SCAN+rVV10": 1.0, "PBEsol": 1.0, "rev-vdW-DF2": 1.0, "HSE06+D3(BJ)": 1.0}, "bulk_metal_cohesive_energy_eV": {"r²SCAN+rVV10": 4.14, "PBEsol": 4.08, "rev-vdW-DF2": 3.6}, "clean_slab_in_r²SCAN+rVV10": {"band_edges_from_the_vacuum_on_a_2x2_mesh_through_Gamma_eV": [-5.41, -4.07]}, "other_runs": "Those of the lone adatom, the clean slab and the other references are in this pair's record of two atoms, and each smaller cluster's in its own.", "notes_on_the_results": {"doubts": ["The lone adatom lies 2.1 Å below the slab's highest atom but H, and so in the surface or a hollow of it.", "Under the flat cluster, a slab atom over 4.5 Å away moved by 0.7 Å, so its energy may include a change of the surface itself.", "An atom of the flat cluster lies 1.4 Å below the slab's highest atom but H, and so in the surface or a hollow of it.", "An atom of the heaped cluster lies 2.0 Å below the slab's highest atom but H, and so in the surface or a hollow of it.", "In r²SCAN+rVV10 the lone adatom has sunk into the surface, while 2 of the 3 atoms of the cluster that the energies use lie over 1.5 Å higher. So its bindings against lone adatoms include the cost of bringing those up, and don't say how atoms bind when they meet on top of the surface.", "The lowest cluster of 2 lies at another depth than this size's, by over 1.5 Å. So a binding that counts from such a one includes a change of place, and can be large and of either sign.", "The lone adatom is only metastable. A separate search found one that stretches or opens a bond of the surface, and is more strongly bound by 0.18 eV in r²SCAN+rVV10 (6% of its binding).", "With 2 and 3 Cu a reacted structure lies lower in r²SCAN+rVV10, so the intact ones that the energies use are only metastable."]}, "run_times": ["relaxations with a learned potential, and not DFT, 4 runs (63 atoms): 1 to 21 s each on one shared H100.", "search for a cluster's structures on the learned potential PET-MAD-S v1.6.0 (63 atoms): 455 s on 8 vCPUs (AMD EPYC).", "search for a cluster's structures on the learned potential PET-OMat-S v1.0.0 (63 atoms): 350 s on 8 vCPUs (AMD EPYC).", "r²SCAN+rVV10 points of a first look at a cluster, in the DFT code, 7 runs (63 atoms): 74 to 183 s each on 8 vCPUs (AMD EPYC, Intel Xeon).", "r²SCAN+rVV10 points of a first look at a cluster (first steps chosen on PET-MAD-S v1.6.0, corrected to them), in the DFT code, 10 runs (63 atoms): 89 to 273 s each on 8 vCPUs (AMD EPYC, Intel Xeon).", "r²SCAN+rVV10 points of a first look at a cluster (first steps chosen on PET-OMat-S v1.0.0, corrected to them), in the DFT code, 8 runs (63 atoms): 102 to 250 s each on 8 vCPUs (AMD EPYC, Intel Xeon).", "r²SCAN+rVV10 points that relax a cluster, in the DFT code, 2 runs (63 atoms): 44 to 83 s each on 8 vCPUs (AMD EPYC, Intel Xeon).", "r²SCAN+rVV10 points that relax a cluster (first steps chosen on PET-MAD-S v1.6.0, corrected to them), in the DFT code, 2 runs (63 atoms): 219 to 303 s each on 8 vCPUs (AMD EPYC, Intel Xeon).", "r²SCAN+rVV10 points that relax a cluster (first steps chosen on PET-OMat-S v1.0.0, corrected to them), in the DFT code, 3 runs (63 atoms): 59 to 574 s each on 8 vCPUs (AMD EPYC, Intel Xeon).", "r²SCAN+rVV10 points that relax a cluster, with the search for lower states (first steps chosen on PET-MAD-S v1.6.0, corrected to them), in the DFT code (63 atoms): 273 s on 16 vCPUs (AMD EPYC).", "r²SCAN+rVV10 points that relax a cluster, with the search for lower states, in the DFT code (63 atoms): 254 s on 16 vCPUs (AMD EPYC).", "r²SCAN+rVV10 points that relax a cluster, with the search for lower states (first steps chosen on PET-OMat-S v1.0.0, corrected to them), in the DFT code (63 atoms): 369 s on 16 vCPUs (AMD EPYC).", "search for a cluster's structures at the lone adatom's depth, on the learned potential PET-MAD-S v1.6.0, 3 runs (63 atoms): 62 to 83 s each on 16 vCPUs (AMD EPYC, Intel Xeon).", "search for a cluster's structures at the lone adatom's depth, on the learned potential PET-OMat-S v1.0.0, 3 runs (63 atoms): 60 to 67 s each on 16 vCPUs (AMD EPYC, Intel Xeon).", "r²SCAN+rVV10 points of a first look at a cluster (first steps chosen on PET-MAD-S v1.6.0, corrected to them), in the DFT code, 3 runs (63 atoms): 20 to 29 s each on one H100.", "r²SCAN+rVV10 points of a first look at a cluster (first steps chosen on PET-OMat-S v1.0.0, corrected to them), in the DFT code, 5 runs (63 atoms): 20 to 26 s each on one H100.", "r²SCAN+rVV10 points that relax a cluster (first steps chosen on PET-OMat-S v1.0.0, corrected to them), in the DFT code (63 atoms): 28 s on one H100.", "r²SCAN+rVV10 points that relax a cluster (first steps chosen on PET-MAD-S v1.6.0, corrected to them), in the DFT code (63 atoms): 26 s on one H100.", "PBEsol points that relax a cluster, with the search for lower states (first steps chosen on PET-MAD-S v1.6.0, corrected to them), in the DFT code (63 atoms): 198 s on 16 vCPUs (Intel Xeon).", "rev-vdW-DF2 points that relax a cluster, with the search for lower states (first steps chosen on PET-MAD-S v1.6.0, corrected to them), in the DFT code (63 atoms): 484 s on 16 vCPUs (Intel Xeon).", "r²SCAN+rVV10 single points of a cluster lifted off its slab, with the search for lower states, in the DFT code, 2 runs (3 atoms): 35 to 36 s each on 8 vCPUs (AMD EPYC).", "PBEsol points that relax a cluster, with the search for lower states, in the DFT code (63 atoms): 131 s on 16 vCPUs (AMD EPYC).", "rev-vdW-DF2 points that relax a cluster, with the search for lower states, in the DFT code (63 atoms): 520 s on 16 vCPUs (Intel Xeon).", "r²SCAN+rVV10 points that relax a cluster, with the search for lower states, in the DFT code (63 atoms): 49 s on one H100."]}